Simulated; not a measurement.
{"formula": "NiPt4Al", "space_group": "Cmmm", "property": "magnetic ground state among collinear orders", "method": {"name": "r²SCAN", "program": "dft", "known_error": "On metals of V to Ni other than oxides and halides in our tests, it told rightly whether a magnet has a net moment or is an antiferromagnet in 82 of 96, made strong magnets' net moments 14% too large on average, and gave moments to 13 of 22 that have no magnetic order. Its competing phases and elements may have used any of our builds. Put on one zero, their energies agreed within 0.13 meV per atom in nine of ten, but about one magnetic run in fifty ended in another state."}, "notes": ["The moments are spins alone, and a site's is that within a sphere whose radius is about 0.4 of its atom's shortest bond.", "A label such as Pt1 counts that element's sites, in the structure's order.", "The values with spin–orbit coupling rest on a further run, with no atom moved and the spins started along c. All the others leave it out.", "Moments that are too large can reverse the polarisation's sign, as they do in iron.", "In our tests r²SCAN made most magnetic metals' net moments too large, a few by over half. A weak moment can be several times too large, and even a large one may not be real."], "caution": "Some of these results are doubtful; see the notes after them.", "values": {"magnetic_order": "ferromagnetic", "kind_of_order_is_decided_in_this_method": true, "net_moment_μB_per_formula_unit": 1.34, "magnetisation_T": 0.18, "site_moments_μB": {"Ni": 0.92, "Pt1": 0.12, "Pt2": 0.14}, "spin_polarisation_at_fermi_level_percent": -22, "with_spin_orbit": {"sizes_of_spin_moments_μB": {"Ni": 0.86}, "net_spin_moment_μB_per_formula_unit": 1.2}, "without_it_on_the_same_k_points": {"sizes_of_spin_moments_μB": {"Ni": 0.91}, "net_spin_moment_μB_per_formula_unit": 1.27}, "list_of_orders": [{"order": "parallel spins", "energy_meV_per_magnetic_atom": 0}, {"order": "spins opposed in none of the Ni–Ni pairs at 3.88 Å, none at 3.91 Å and half at 5.92 Å", "energy_meV_per_magnetic_atom": 13.0}, {"order": "spins opposed in none of the Ni–Ni pairs at 3.88 Å, none at 3.91 Å and all at 5.92 Å", "energy_meV_per_magnetic_atom": 25}, {"order": "spins opposed in all of the Ni–Ni pairs at 3.88 Å, none at 3.91 Å and all at 5.92 Å", "energy_meV_per_magnetic_atom": 47}]}, "structure": {"cell": {"a": 3.903, "b": 11.191, "c": 3.886}, "sites": [["Ni", "2a", 0, 0, 0], ["Pt", "4i", 0, 0.343, 0], ["Pt", "4j", 0, 0.1544, 0.5], ["Al", "2c", 0.5, 0, 0.5]], "relaxed_in": "r²SCAN", "starting_structure": "a guess, made by putting other elements into another crystal's structure, and relaxing or resizing it with learned potentials"}, "ground_state": {"method": "r²SCAN", "program": "dft", "energy_above_hull_meV_per_atom": 0}, "notes_on_the_results": {"notes": ["By their coarse meshes of k-points, the list's energies can be several meV off.", "The polarisation is averaged over about 0.1 eV, and is negative since it favours the minority spin.", "This is the lowest state found from eight collinear starts. The list's distances and energies, per Ni, are from rougher runs with fewer k-points, on the structure relaxed from parallel spins. With the two compared states relaxed and with the full k-points, the best other state of short period (spins opposed in none of the pairs at 3.88 Å, none at 3.91 Å and all at 5.92 Å) lies 19.9 meV per Ni higher. An order that turns over less often, as with two layers up and two down, or unevenly, as with one spin in four, lies closer to parallel spins, at +17.9 meV per Ni with the full k-points, but isn't counted as the best other state. The list leaves out further states, from +47 up."]}}